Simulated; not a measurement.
{"title": "Ge (adatom) + Si (top layer) → Ge (top layer) + Si (adatom), on Si(001)-2×1, strained by +1.5% in its plane", "sort": "incorporation of an adatom", "process": "epitaxy on Si from the vapour, or its doping, pretreatment or contamination", "equation": "Ge (adatom) + Si (top layer) → Ge (top layer) + Si (adatom)", "surface": "Si(001)-2×1, strained by +1.5% in its plane: rows of dimers, eight to a cell. It is clean.", "series": [{"series": "incorporation of an adatom, as the strain changes (dopant: Ge; crystal: Si; face: (001)-2×1; cover: none)", "what_changes": "the strain", "here": "strained by +1.5% in its plane"}, {"series": "incorporation of an adatom, as the dopant changes (crystal: Si; face: (001)-2×1; cover: none; strain: strained by +1.5% in its plane)", "what_changes": "the dopant", "here": "Ge"}], "method": {"slab": "The slab has 7 atomic layers, and was built, before its strain, at the bulk's r²SCAN+rVV10 lattice constants. Its lowest two layers are held, as is the underside's ending of H. The top's reconstruction and cover were chosen, and weren't tested against others. For this record DFT relaxed all but the 64 held atoms of the slab's 145 (GeSi₁₁₂H₃₂), in a periodic cell of 15.61 by 15.61 Å at 90° (2.44 nm²) that is 22.5 Å high.", "dft": "Plane-wave PAW DFT in our DFT code, with a cutoff of 510 eV (around which the plane waves fade out), the single k-point (0.25, 0.25), Gaussian smearing of 0.02 eV and a dipole correction. Structures were converged on r²SCAN+rVV10's own forces, to 0.03 eV/Å unless a doubt says otherwise, by our optimiser, in which a learned potential only chooses the next point. Each energy is then a single point with a search for lower electronic states, magnetic ones included. The values in HSE06-D3(BJ), rev-vdW-DF2 and RPBE are such single points on r²SCAN+rVV10's structures, and not those methods' own minima or saddles. RPBE has no dispersion term, so can put a state that dispersion binds, as it does a large adsorbed molecule, far too high.", "search": "Where a state's sites or forms were searched, that was done with the potential PET-MAD (PET-MAD-S 1.6, learned from r²SCAN without spin), with D3(BJ) added. DFT relaxed the lowest few, and its lowest is given, passing over any that were seen to have split or swapped atoms. A lower form may exist."}, "known_errors": ["This sort of energy hasn't been checked against measurements.", "On our structures, mostly of non-metals, VASP's single points repeated 133 of r²SCAN+rVV10's barriers to 0.008 eV on average (1% of their mean size), and 159 reaction energies to 0.012 eV (1%). A finer k-mesh moved such values by under 0.01 eV on average (under 1%), and by 0.17 eV at most.", "Energies are electronic ones, extrapolated to no smearing, with no zero-point, thermal or entropy terms and no spin–orbit coupling. They hold for this slab and coverage, and the slab's size wasn't varied for this case."], "values": [{"quantity": "incorporation energy", "definition": "The change in energy as an adatom of Ge and one Si atom of the top layer swap roles, which is negative where that is favoured. Each adatom is in the lowest place that was found near the site. No path between the two was calculated.", "eV": {"r²SCAN+rVV10": 0.02, "HSE06-D3(BJ)": 0.04, "rev-vdW-DF2": 0.05, "RPBE": 0.06}, "agreement": "The slab's 3 methods with dispersion agree on the sign, and span 0.03 eV."}], "notes": ["HSE06-D3(BJ)'s values are less sure, since the program warned of the state “Ge as an adatom” and the state “Ge in the top layer, and the Si atom that it displaced as an adatom nearby” (dispersion reference change)."], "states": {"about": "All of these are r²SCAN+rVV10's, unless a key names another method. An atom's number is its place in the cell, and a bonded neighbour is any atom within about 1.3 times the sum of the covalent radii, which at a saddle can be a mere contact. Bader's charges are left out where their basins were doubtful, and on a slab with covalent bonds between like atoms, where their signs can mislead. Löwdin's are on another scale, and are too positive by the electrons that their orbitals miss, as their mean shows. A slab's gap and edges are those of the whole thin slab at its k-points, surface states and underside included, so they aren't the material's own. Those points omit Γ, so they can overstate even the slab's gap, and serve only to compare states. The dipole is the whole cell's, and is positive where its positive end is on top.", "each": [{"state": "Ge as an adatom", "formula": "GeSi₁₁₂H₃₂", "forms_relaxed_by_dft": 4, "bonded_neighbours_Å": {"Ge145": "Si16 2.46, Si12 2.47, Si28 2.51", "Si11": "Si27 2.30, Si23 2.33, Si12 2.36"}, "loewdin_charges_e": {"Ge145": 0.0, "Si11": 0.21, "mean of all atoms": 0.04}, "gap_eV": {"r²SCAN+rVV10": 0.36, "HSE06-D3(BJ)": 0.69}, "band_edges_from_the_vacuum_eV": {"r²SCAN+rVV10": {"highest_filled": -5.13, "lowest_empty": -4.77}, "HSE06-D3(BJ)": {"highest_filled": -5.25, "lowest_empty": -4.57}}, "dipole_e_Å": -0.27, "positions_Å": "Si11 8.64 7.87 14.40; Si12 10.94 7.96 14.91; Si16 10.78 11.57 14.87; Si23 7.89 5.77 13.71; Si27 7.82 9.90 13.70; Si28 11.66 9.77 13.47; Ge145 12.18 9.85 15.93"}, {"state": "Ge in the top layer, and the Si atom that it displaced as an adatom nearby", "formula": "GeSi₁₁₂H₃₂", "forms_relaxed_by_dft": 8, "bonded_neighbours_Å": {"Si145": "Si12 2.37, Si16 2.39, Si28 2.42", "Ge11": "Si27 2.46, Si23 2.47, Si12 2.48"}, "loewdin_charges_e": {"Si145": 0.0, "Ge11": -0.16, "mean of all atoms": 0.04}, "gap_eV": {"r²SCAN+rVV10": 0.39, "HSE06-D3(BJ)": 0.73}, "band_edges_from_the_vacuum_eV": {"r²SCAN+rVV10": {"highest_filled": -5.17, "lowest_empty": -4.79}, "HSE06-D3(BJ)": {"highest_filled": -5.32, "lowest_empty": -4.58}}, "dipole_e_Å": -0.28, "positions_Å": "Ge11 8.35 7.84 15.28; Si12 10.80 7.97 14.88; Si16 10.94 11.53 14.91; Si23 7.89 5.97 13.73; Si27 7.83 9.63 13.68; Si28 11.67 9.75 13.45; Si145 12.15 9.69 15.82"}]}, "run_times": ["relaxations with the learned potential PET-MAD and D3(BJ), 2 runs (145 atoms): 357 to 452 s each on 8 vCPUs (AMD EPYC).", "r²SCAN+rVV10 relaxation in our DFT code, with the learned potential PET-MAD choosing the steps, 12 runs (145 atoms): 61 to 153 s each on 16 vCPUs (AMD EPYC).", "r²SCAN+rVV10 single point in our DFT code, with a search for lower electronic states, 12 runs (145 atoms): 133 to 358 s each on 16 vCPUs (AMD EPYC).", "rev-vdW-DF2 single point in our DFT code, with a search for lower electronic states, 2 runs (145 atoms): 57 to 68 s each on 16 vCPUs (AMD EPYC).", "RPBE single point in our DFT code, with a search for lower electronic states, 2 runs (145 atoms): 77 to 118 s each on 16 vCPUs (AMD EPYC).", "HSE06-D3(BJ) single point in our DFT code, with a search for lower electronic states, 2 runs (145 atoms): 20 s each on one H200."]}